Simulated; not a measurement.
{"series": "Adsorption of light diatomic gases on β-Si₃N₄(0001) with 6.0 NH₂ and 6.0 NH per nm²", "what_changes": "the molecule", "about": "These values are gathered from the members' own records, and the series may have further members that aren't given here. A pair of members is compared in the methods that have both. The methods disagree on it if two put it in opposite orders, each by more than any stated margin, and it's otherwise too close to tell if one is within that margin. Signs are counted likewise. A percentage is null where the mean size is within the margin. Agreement between methods doesn't show that they're right.", "quantities": [{"quantity": "adsorption energy, in eV", "methods_and_checks": ["Plane-wave PAW DFT, with one adsorbate in a periodic slab's cell. A learned potential proposed the poses, r²SCAN+rVV10 relaxed the best, and the other functionals took its lowest structure, which they relaxed again on metals and left as it was elsewhere, so another form may be lower in them. Each value is for the lowest structure found in which the adsorbate stays whole, counted from the clean slab and the free adsorbate, and is negative for binding. A member that reacted in every start, or in effect in its lowest structure, is missing. Reactions weren't searched for and no barrier was calculated, so a member with no remark on a lower product may be only metastable too. Members can also differ in their cell, as each one's coverage shows, and unlike surfaces in their slab's thickness and in how fully they're ended."], "members": [{"member": "H2", "note": "0.7 per nm²; no bond to the surface; its class is unchecked against measurements", "r²SCAN+rVV10": -0.06, "rev-vdW-DF2": -0.07, "RPBE-D3": -0.08, "HSE06-D3": -0.08, "ωB97M-V": -0.07}, {"member": "N2", "note": "0.7 per nm²; no bond to the surface; its class is unchecked against measurements", "r²SCAN+rVV10": -0.13, "rev-vdW-DF2": -0.11, "RPBE-D3": -0.14, "HSE06-D3": -0.14, "ωB97M-V": -0.13}, {"member": "CO", "note": "0.7 per nm²; no bond to the surface; the search also met a lower product of a reaction, at -0.26 eV in r²SCAN+rVV10; its class is unchecked against measurements", "r²SCAN+rVV10": -0.17, "rev-vdW-DF2": -0.14, "RPBE-D3": -0.17, "HSE06-D3": -0.18, "ωB97M-V": -0.16}, {"member": "NO", "note": "0.7 per nm²; hydrogen-bonded; its class is unchecked against measurements", "r²SCAN+rVV10": -0.22, "rev-vdW-DF2": -0.19, "RPBE-D3": -0.18, "HSE06-D3": -0.12, "ωB97M-V": -0.1}, {"member": "O2", "note": "0.7 per nm²; no bond to the surface; its class is unchecked against measurements", "r²SCAN+rVV10": -0.13, "rev-vdW-DF2": -0.1, "RPBE-D3": -0.1, "HSE06-D3": -0.1, "ωB97M-V": -0.12}], "agreement": {"margin": 0.05, "all methods": {"on_each_member's_sign": {"agree": 5, "disagree": 0}, "on_each_pair's_order": {"agree": 1, "disagree": 0, "too_close_to_tell": 9}}, "rev-vdW-DF2 against r²SCAN+rVV10": {"on_each_member's_sign": {"agree": 5, "disagree": 0}, "on_each_pair's_order": {"agree": 4, "disagree": 0, "too_close_to_tell": 6}, "mean_difference": 0.02, "mean_absolute_difference_as_percent_of_the_mean_size": 16.9, "mean_absolute_difference_in_changes_between_members_as_percent_of_their_mean_size": 25.0}, "RPBE-D3 against r²SCAN+rVV10": {"on_each_member's_sign": {"agree": 5, "disagree": 0}, "on_each_pair's_order": {"agree": 4, "disagree": 0, "too_close_to_tell": 6}, "mean_difference": 0.008, "mean_absolute_difference_as_percent_of_the_mean_size": 14.1, "mean_absolute_difference_in_changes_between_members_as_percent_of_their_mean_size": 44.4}, "HSE06-D3 against r²SCAN+rVV10": {"on_each_member's_sign": {"agree": 5, "disagree": 0}, "on_each_pair's_order": {"agree": 2, "disagree": 0, "too_close_to_tell": 8}, "mean_difference": 0.018, "mean_absolute_difference_as_percent_of_the_mean_size": 23.9, "mean_absolute_difference_in_changes_between_members_as_percent_of_their_mean_size": 77.8}, "ωB97M-V against r²SCAN+rVV10": {"on_each_member's_sign": {"agree": 5, "disagree": 0}, "on_each_pair's_order": {"agree": 2, "disagree": 0, "too_close_to_tell": 8}, "mean_difference": 0.026, "mean_absolute_difference_as_percent_of_the_mean_size": 21.1, "mean_absolute_difference_in_changes_between_members_as_percent_of_their_mean_size": 75.0}}}]}